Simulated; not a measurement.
{"property": "ideal tensile strength", "host": "CdTe", "host_structure": "zinc-blende", "load": "tension along [1 0 0]", "series": ["Ideal strengths of zinc-blende CdTe", "The ideal strength of zinc-blende crystals in tension along [1 0 0]"], "definition": "The crystal is stretched along [1 0 0], which is z, with its atoms and the other five stresses relaxed. The x axis is along [0 1 0]. The ideal strength is the first peak of the true stress against the engineering strain, along a path that keeps the cell's periodicity and the symmetry that the load leaves. It is an upper bound for a crystal with no defects, and real ones usually fail far below it.", "method": "r²SCAN, PBEsol and RPBE each relaxed the crystal and followed its own path, in VASP 6.6.1 (a patched build), in a cell of 2 atoms with 3,456 k-points and Gaussian smearing of 0.1 eV. All values are from plane waves to 600 eV and the PAW datasets Cd_GW and Te (but Te_GW in HSE06). Stresses were corrected for the basis's Pulay stress. An optimiser of ours relaxed whatever the load's symmetry leaves free, until what was left should change the stress by about 1% or 0.02 GPa, though a point, even the peak, can be some 6% high where the crystal is about to give way. The highest point was then nudged, within that symmetry, and relaxed again more tightly. A fall of under 2% or 0.03 GPa isn't counted as a peak. The peak is the highest calculated point, so its strain can be off by half a step, and its stress can be about 2% low. HSE06 is a single point at r²SCAN's peak, on 108 k-points. Its stress is the slope of its energy along that path, with r²SCAN's change to the finer mesh added, so it only estimates its own peak. The runs had no spin, and at the highest stress a start from parallel moments found no lower state. r²SCAN's path was tested near its highest stress, and further back if it was unstable there. The test took the phonons by finite displacements (Phonopy), at the 16 wavevectors of a supercell of 32 atoms with 27 k-points, and long waves in every direction from the elastic constants under that stress. It misses instabilities at other wavevectors, and any that has healed by that strain. Wavevectors are in the conventional cell's reciprocal vectors. Gaps are those on the k-mesh. There is no spin–orbit coupling, zero-point motion or temperature.", "known_errors": "On the cases calculated so far, the main method missed its check against published measurements, most of them taken from abstracts or at second hand: the limit in tension should be at least the strength of the best whiskers, nanowires and sheets, and was 2.4 times that at the median of 31 axes. But it was over 10% below in 5, mostly fcc metals along [1 1 0], whose measurements are themselves doubtful. Over all, the order was right in 84% of the pairs whose measurements differ by over 30%. In a sample of cases, a finer k-mesh with less smearing moved most peaks by under 1%, but several metals' by up to 7%. Where a curve pauses, the mesh can also decide whether that pause counts as the first peak, and so change the value severalfold. Single points in a second code, our DFT code, on the same structures gave most peak stresses within 2%, and all over 1 GPa within 6%. Where PBEsol's peak was estimated in the same way as HSE06's, as a test, it missed that functional's own by 1% at the median, but by over 10% in a few cases.", "doubts": ["Some of these results are doubtful; see the notes after them."], "peak_stress_GPa": {"r2SCAN": 13.4, "PBEsol": 12.0, "RPBE": 10.2, "HSE06": 14.4}, "agreement": "The methods span 4.2 GPa, or 34% of their mean size.", "strain_at_the_peak_percent": {"r2SCAN": 42.5, "PBEsol": 37.5, "RPBE": 42.5}, "how_the_path_ends": {"r2SCAN, PBEsol and RPBE": "The stress passes through a smooth peak."}, "earlier_instability": "In r²SCAN the path becomes unstable at about 28.4% strain and 10.1 GPa, which is 75% of its highest stress, by a long elastic wave that runs along about (0.7, -0.7, 0) in x, y and z and moves the atoms along (0.7, 0.7, 0). Beyond that the crystal would leave this path. It may fail there, or turn into a less symmetric form that carries more, which wasn't followed.", "peak_stress_over_modulus_under_this_load_r2SCAN": 0.562, "unstrained_crystal": {"space_group": "F-43m (216)", "conventional_cell_to_which_the_indices_refer": {"r2SCAN": {"a_ang": 6.554}, "PBEsol": {"a_ang": 6.489}, "RPBE": {"a_ang": 6.717}}, "modulus_under_this_load_from_the_elastic_constants_r2SCAN_GPa": 23.8, "the_same_from_a_parabola_through_the_path's_first_three_points_r2SCAN_GPa": 23.9, "structure_r2SCAN": {"cell_ang": [[3.277, 3.277, 0.0], [0.0, 3.277, 3.277], [3.277, 0.0, 3.277]], "atoms_ang": ["Cd 0.000 0.000 0.000", "Te 1.638 1.638 1.638"]}}, "path_r2SCAN": {"columns": ["strain_percent", "stress_GPa", "energy_meV_per_atom", "volume_change_percent", "strain_along_x_percent", "strain_along_y_percent", "the_Cd–Te_bond_that_stretches_most_ang", "gap_eV"], "rows": ["0.0 | 0.0 | 0.0 | 0.0 | 0.0 | 0.0 | 2.838 | 1.16", "1.0 | 0.24 | 0.3 | 0.2 | -0.4 | -0.4 | 2.84 | 1.14", "2.5 | 0.63 | 1.7 | 0.5 | -1.0 | -1.0 | 2.843 | 1.1", "5.0 | 1.35 | 6.9 | 1.0 | -1.9 | -1.9 | 2.85 | 1.03", "7.5 | 2.14 | 16.1 | 1.5 | -2.8 | -2.8 | 2.858 | 0.94", "10.0 | 3.0 | 29.3 | 2.0 | -3.7 | -3.7 | 2.868 | 0.84", "12.5 | 3.92 | 46.7 | 2.6 | -4.5 | -4.5 | 2.88 | 0.72", "15.0 | 4.88 | 68.6 | 3.2 | -5.3 | -5.3 | 2.893 | 0.59", "17.5 | 5.88 | 94.9 | 3.9 | -6.0 | -6.0 | 2.907 | 0.45", "20.0 | 6.88 | 125.6 | 4.6 | -6.6 | -6.6 | 2.923 | 0.29", "22.5 | 7.88 | 160.7 | 5.5 | -7.2 | -7.2 | 2.941 | 0.0", "25.0 | 8.86 | 200.0 | 6.4 | -7.7 | -7.7 | 2.96 | 0.0", "27.5 | 9.8 | 243.4 | 7.4 | -8.2 | -8.2 | 2.981 | 0.0", "30.0 | 10.7 | 290.5 | 8.4 | -8.7 | -8.7 | 3.002 | 0.0", "32.5 | 11.5 | 340.9 | 9.5 | -9.1 | -9.1 | 3.025 | 0.0", "35.0 | 12.2 | 394.3 | 10.6 | -9.5 | -9.5 | 3.048 | 0.0", "37.5 | 12.8 | 450.2 | 11.8 | -9.8 | -9.8 | 3.072 | 0.0", "40.0 | 13.2 | 507.9 | 12.8 | -10.2 | -10.2 | 3.096 | 0.0", "42.5 | 13.4 | 566.3 | 13.0 | -11.0 | -11.0 | 3.116 | 0.0", "45.0 | 13.3 | 623.8 | 12.7 | -11.8 | -11.8 | 3.133 | 0.0", "47.5 | 12.4 | 677.4 | 9.8 | -13.7 | -13.7 | 3.136 | 0.0"]}, "tests_of_stability_r2SCAN": {"columns": ["strain_percent", "lowest_phonon", "stiffness_of_the_softest_long_wave_GPa"], "rows": ["25.0 | 0.77 THz at q = (0, 0.5, -0.5) | 0.6", "30.0 | 0.72 THz at q = (0, 0.5, -0.5) | -0.3", "32.5 | 1.17i THz at q = (0, 1, 0) | -0.6", "35.0 | 1.93i THz at q = (0, 1, 0) | -1.7", "40.0 | 2.91i THz at q = (0, 1, 0) | -7.2"]}, "path_PBEsol_strain_percent_and_stress_GPa": "0.0 0.0; 1.0 0.25; 2.5 0.63; 5.0 1.36; 7.5 2.14; 10.0 2.99; 12.5 3.89; 15.0 4.83; 17.5 5.79; 20.0 6.77; 22.5 7.73; 25.0 8.67; 27.5 9.55; 30.0 10.4; 32.5 11.1; 35.0 11.7; 37.5 12.0; 40.0 11.9; 42.5 11.3", "path_RPBE_strain_percent_and_stress_GPa": "0.0 0.0; 1.0 0.23; 2.5 0.58; 5.0 1.23; 7.5 1.91; 10.0 2.63; 12.5 3.39; 15.0 4.16; 17.5 4.93; 20.0 5.7; 22.5 6.46; 25.0 7.17; 27.5 7.83; 30.0 8.44; 32.5 8.99; 35.0 9.45; 37.5 9.83; 40.0 10.1; 42.5 10.2; 45.0 10.2; 47.5 9.81", "at_the_highest_stress_r2SCAN": {"space_group": "I-4m2 (119)", "stresses_xx_yy_zz_yz_xz_xy_GPa_tension_positive": [0.0, 0.0, 13.4, 0.0, 0.0, 0.0], "bonds_in_the_cell_with_their_lengths_unstrained_and_here_ang": ["4 Cd–Te: 2.84 to 3.12"], "structure": {"cell_ang": [[2.918, 2.918, 0.0], [0.0, 2.918, 4.669], [2.918, 0.0, 4.669]], "atoms_ang": ["Cd 0.000 0.000 0.000", "Te 1.459 1.459 2.335"]}}, "gaps_there_on_HSE06's_mesh_eV": {"HSE06": 0.0, "r2SCAN": 0.0}, "notes_on_the_results": {"doubts": ["HSE06's estimate is rough, since on its coarser k-mesh the same estimate of r²SCAN's own stress is 6% off."]}, "run_times": ["r²SCAN relaxation of the crystal, in VASP (2 atoms): 207 s on 16 vCPUs (AMD EPYC).", "r²SCAN relaxations along the path, in VASP, 2 runs (2 atoms): 214 to 1,220 s each on 16 vCPUs (AMD EPYC).", "r²SCAN single point at the peak, and a trial of moments, in VASP (2 atoms): 277 s on 16 vCPUs (AMD EPYC).", "HSE06 single point at the peak, in VASP (2 atoms): 295 s on 32 vCPUs (AMD EPYC).", "r²SCAN single point at the peak, in VASP (2 atoms): 21 s on 16 vCPUs (AMD EPYC).", "r²SCAN phonons and stiffness of the unstrained crystal, in VASP (32 atoms): 2,375 s on 32 vCPUs (AMD EPYC).", "r²SCAN phonons and stiffness of the strained crystal, in VASP, 5 runs (32 atoms): 1,479 to 2,762 s each on 32 vCPUs (AMD EPYC, Intel Xeon).", "PBEsol relaxation of the crystal, in VASP (2 atoms): 34 s on 16 vCPUs (AMD EPYC).", "PBEsol relaxations along the path, in VASP (2 atoms): 555 s on 16 vCPUs (AMD EPYC).", "RPBE relaxation of the crystal, in VASP (2 atoms): 53 s on 16 vCPUs (AMD EPYC).", "RPBE relaxations along the path, in VASP (2 atoms): 556 s on 16 vCPUs (AMD EPYC)."]}